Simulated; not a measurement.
{"formula": "Zn4B6O12Te", "space_group": "I-43m", "property": "surface energy and band edges", "of": {"face": "(1 1 0)", "terminations": ["half a plane of Zn, with 2 O at 0.26 Å beneath it as cut", "half a plane of Zn, with 3 O at 0.47 Å beneath it as cut"]}, "method": {"name": "r²SCAN on a slab", "program": "dft"}, "notes": ["The cut leaves half of one plane on each side, and a face that ends in a whole plane can have very different values.", "The cut breaks 9.4 B–O (1.48 Å), 3.5 Zn–O (1.96 Å) and 1.2 Zn–Te (2.51 Å) bonds per nm², besides 4.7 Zn–O (2.69 Å) contacts, for the two new faces together.", "The slab's two sides differ, so its energy and stress are their means, and any pair of numbers is in the order of the terminations.", "The slab is bare and stoichiometric. A learned potential (PET-OMat) chose its cut.", "The values leave out spin–orbit coupling.", "The remaining notes are on the crystal's structure and ground state.", "The gap in r²SCAN is typically 20 to 30% too narrow, by our tests.", "With spin–orbit coupling a gap in r²SCAN is usually too narrow, so it needn't be nearer the real one than the gap without."], "caution": "Some of these results are doubtful; see the notes after them.", "values": {"mean_surface_energy_J_per_m2": null, "ionisation_energy_eV": null, "electron_affinity_eV": null}, "structure": {"cell": {"a": 7.751}, "sites": [["Zn", "8c", 0.1872, 0.1872, 0.1872], ["B", "12d", 0.25, 0.5, 0], ["O", "24g", 0.145, 0.145, 0.4334], ["Te", "2a", 0, 0, 0]], "relaxed_in": "r²SCAN", "starting_structure": "a guess, made by putting other elements into another crystal's structure, and relaxing or resizing it with learned potentials", "slab": {"atoms": 138, "thickness_A": 16.4, "surface_cell": {"a": 6.71, "b": 12.85, "gamma": 100.0}}}, "ground_state": {"method": "r²SCAN", "program": "dft", "energy_above_hull_meV_per_atom": 1, "magnetic_order": "none"}, "notes_on_the_results": {"notes": ["As cut, the slab has an electric field inside, from a polar cut or from charge that passes between its sides, and it wasn't relaxed. Another termination of this face needn't have one. Such a field tilts a slab's levels, and makes its energy depend on its thickness. So its figures are unreliable, and none is given as a value."], "on_the_method": {"known_error": "None applies, since it gives no value."}}, "run_times": {"this_property": ["The learned potential PET-OMat, first guess at the structure, which DFT may not use (23 atoms): 14 s on 4 vCPUs (Intel Xeon).", "The learned potential PET-OMat, screening and relaxations of candidate slabs, 5 runs: from 2.2 min (at most 128 atoms, 1 face) to 8.4 min (at most 200 atoms, 2 faces) on 16 vCPUs (AMD EPYC), summing to 25 min.", "r²SCAN single point, 18 runs: from 14 s (69 atoms, 9 k-points, cell with vacuum) to 8.7 min (184 atoms, 36 k-points, cell with vacuum) on 16 vCPUs, summing to 45 min.", "r²SCAN single point, 8 runs: from 11 s (23 atoms, 45 k-points) to 45 s (46 atoms, 9 k-points, cell with vacuum) on 4 vCPUs (AMD EPYC), summing to 3.3 min.", "r²SCAN relaxation in a fixed cell, 4 runs (9 k-points, cell with vacuum): from 19 s (46 atoms, 8 steps) to 45 s (115 atoms, 7 steps) on 16 vCPUs (AMD EPYC), summing to 2.2 min.", "r²SCAN single point with band energies, 2 runs (9 k-points, cell with vacuum): 64 s (69 atoms, bands at 20 k-points) and 65 s (115 atoms, bands at 16 k-points) on 16 vCPUs.", "r²SCAN single point with band energies (23 atoms, 3×3×3 k-mesh, bands at 1 k-point): 6 s on 4 vCPUs (AMD EPYC).", "HSE06 single point with band energies (23 atoms, 3×3×3 k-mesh, bands at 2 k-points): 30 s on 16 vCPUs (Intel Xeon).", "HSE06 single point, 2 runs (4 k-points, cell with vacuum): 31 s (46 atoms) and 54 s (69 atoms) on 16 vCPUs (AMD EPYC).", "Together these used 21 vCPU-hours.", "These runs were for 7 cuts of its faces together."]}}